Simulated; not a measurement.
{"series": "Selective deposition: Ru(tmm)(CO)₃ [tricarbonyl(trimethylenemethane)ruthenium] on a layer of each inhibitor on W(110), with half a layer of O in threefold hollows (2×1)", "what_changes": "the inhibitor", "about": "These values are gathered from the members' own records, and the series may have further members that aren't given here. A pair of members is compared in the methods that have both. The methods disagree on it if two put it in opposite orders, each by more than any stated margin, and it's otherwise too close to tell if one is within that margin. Signs are counted likewise. A percentage is null where the mean size is within the margin. Agreement between methods doesn't show that they're right.", "quantities": [{"quantity": "the whole precursor's adsorption energy on the full layer, in eV", "methods_and_checks": ["Plane-wave PAW DFT on slabs in the DFT code. Learned potentials proposed the structures, r²SCAN+rVV10 converged them, and any other method is a single point on those. Energies have no zero-point terms. Each member has the fastest of its searched reactions, by transition-state theory at 250 °C and 10 Pa, so the sort can change along the series. A product can fall back until its by-product leaves, or until a further step uses it up, which is assumed to take a second. An H atom that splits off an arriving molecule on a metal is assumed not to return. The layer is one packing in a small periodic cell, on an ideal slab, and a missing molecule repeats in every cell. A real layer has a range of gaps, and boundaries and dirt, and can spread aside to make room. A co-reactant can also change it, as by hydrolysing a silane's remaining ligands. So these numbers don't say whether a real film grows. No barrier in a layer has been checked against a measurement. Forty cases on layers were searched again, from another seed and with twice the effort. In r²SCAN+rVV10, 76 bound states moved by 0.06 eV on average (5% of the binding), and three were lower by 0.2 to 0.9 eV. 126 reactions' tops moved by 0.15 eV (13% of their mean distance from the gas's level): 12 were lower by 0.2 to 1.3 eV, and 14 higher by 0.2 to 1.0. So the fastest rate at 250 °C moved over a hundredfold on 17 of 75 faces. Both searches share their potentials and their rules for sites, and can miss the same path. These are calculated steps on ideal slabs, and no forecast of whether or where a film grows, even where the methods agree. A rule that we built on such steps called 22 of 50 published cases of selective deposition rightly (44%), where always saying “no selectivity” gets 25."], "members": [{"member": "SiMe₃(NMe₂) [(dimethylamino)trimethylsilane]", "r²SCAN+rVV10": -0.89, "rev-vdW-DF2": -0.45, "optB88-vdW": -0.44}]}, {"quantity": "the energy of the fastest reaction's top on the full layer, from the reactants, in eV", "methods_and_checks": ["Plane-wave PAW DFT on slabs in the DFT code. Learned potentials proposed the structures, r²SCAN+rVV10 converged them, and any other method is a single point on those. Energies have no zero-point terms. Each member has the fastest of its searched reactions, by transition-state theory at 250 °C and 10 Pa, so the sort can change along the series. A product can fall back until its by-product leaves, or until a further step uses it up, which is assumed to take a second. An H atom that splits off an arriving molecule on a metal is assumed not to return. The layer is one packing in a small periodic cell, on an ideal slab, and a missing molecule repeats in every cell. A real layer has a range of gaps, and boundaries and dirt, and can spread aside to make room. A co-reactant can also change it, as by hydrolysing a silane's remaining ligands. So these numbers don't say whether a real film grows. No barrier in a layer has been checked against a measurement. Forty cases on layers were searched again, from another seed and with twice the effort. In r²SCAN+rVV10, 76 bound states moved by 0.06 eV on average (5% of the binding), and three were lower by 0.2 to 0.9 eV. 126 reactions' tops moved by 0.15 eV (13% of their mean distance from the gas's level): 12 were lower by 0.2 to 1.3 eV, and 14 higher by 0.2 to 1.0. So the fastest rate at 250 °C moved over a hundredfold on 17 of 75 faces. Both searches share their potentials and their rules for sites, and can miss the same path. These are calculated steps on ideal slabs, and no forecast of whether or where a film grows, even where the methods agree. A rule that we built on such steps called 22 of 50 published cases of selective deposition rightly (44%), where always saying “no selectivity” gets 25."], "members": [{"member": "SiMe₃(NMe₂) [(dimethylamino)trimethylsilane]", "note": "No attack on the inhibitor was searched, since none of the usual sorts suits it and this precursor. The clean face's reaction Ru(tmm)(CO)₃ → Ru(CO)₃* + tmm* wasn't searched here. The clean face's reaction Ru(tmm)(CO)₃ → C₇H₅O₃Ru* + H*, by C–H scission, on the face's metal atoms wasn't searched here. The products of scission of its Ru–CO bond didn't keep their bonds as DFT relaxed them."}]}, {"quantity": "the whole precursor's adsorption energy on the layer with one molecule missing, in eV", "methods_and_checks": ["Plane-wave PAW DFT on slabs in the DFT code. Learned potentials proposed the structures, r²SCAN+rVV10 converged them, and any other method is a single point on those. Energies have no zero-point terms. Each member has the fastest of its searched reactions, by transition-state theory at 250 °C and 10 Pa, so the sort can change along the series. A product can fall back until its by-product leaves, or until a further step uses it up, which is assumed to take a second. An H atom that splits off an arriving molecule on a metal is assumed not to return. The layer is one packing in a small periodic cell, on an ideal slab, and a missing molecule repeats in every cell. A real layer has a range of gaps, and boundaries and dirt, and can spread aside to make room. A co-reactant can also change it, as by hydrolysing a silane's remaining ligands. So these numbers don't say whether a real film grows. No barrier in a layer has been checked against a measurement. Forty cases on layers were searched again, from another seed and with twice the effort. In r²SCAN+rVV10, 76 bound states moved by 0.06 eV on average (5% of the binding), and three were lower by 0.2 to 0.9 eV. 126 reactions' tops moved by 0.15 eV (13% of their mean distance from the gas's level): 12 were lower by 0.2 to 1.3 eV, and 14 higher by 0.2 to 1.0. So the fastest rate at 250 °C moved over a hundredfold on 17 of 75 faces. Both searches share their potentials and their rules for sites, and can miss the same path. These are calculated steps on ideal slabs, and no forecast of whether or where a film grows, even where the methods agree. A rule that we built on such steps called 22 of 50 published cases of selective deposition rightly (44%), where always saying “no selectivity” gets 25."], "members": [{"member": "SiMe₃(NMe₂) [(dimethylamino)trimethylsilane]", "r²SCAN+rVV10": -0.79, "rev-vdW-DF2": -0.66, "optB88-vdW": -0.87}]}, {"quantity": "the energy of the fastest reaction's top on the layer with one molecule missing, from the reactants, in eV", "methods_and_checks": ["Plane-wave PAW DFT on slabs in the DFT code. Learned potentials proposed the structures, r²SCAN+rVV10 converged them, and any other method is a single point on those. Energies have no zero-point terms. Each member has the fastest of its searched reactions, by transition-state theory at 250 °C and 10 Pa, so the sort can change along the series. A product can fall back until its by-product leaves, or until a further step uses it up, which is assumed to take a second. An H atom that splits off an arriving molecule on a metal is assumed not to return. The layer is one packing in a small periodic cell, on an ideal slab, and a missing molecule repeats in every cell. A real layer has a range of gaps, and boundaries and dirt, and can spread aside to make room. A co-reactant can also change it, as by hydrolysing a silane's remaining ligands. So these numbers don't say whether a real film grows. No barrier in a layer has been checked against a measurement. Forty cases on layers were searched again, from another seed and with twice the effort. In r²SCAN+rVV10, 76 bound states moved by 0.06 eV on average (5% of the binding), and three were lower by 0.2 to 0.9 eV. 126 reactions' tops moved by 0.15 eV (13% of their mean distance from the gas's level): 12 were lower by 0.2 to 1.3 eV, and 14 higher by 0.2 to 1.0. So the fastest rate at 250 °C moved over a hundredfold on 17 of 75 faces. Both searches share their potentials and their rules for sites, and can miss the same path. These are calculated steps on ideal slabs, and no forecast of whether or where a film grows, even where the methods agree. A rule that we built on such steps called 22 of 50 published cases of selective deposition rightly (44%), where always saying “no selectivity” gets 25."], "members": [{"member": "SiMe₃(NMe₂) [(dimethylamino)trimethylsilane]", "note": "Ru(tmm)(CO)₃ → Ru(tmm)(CO)₂* + CO*. Its top is a constrained structure, and no saddle. Somewhere on its path other bonds changed too, or an inhibitor was pushed up.", "r²SCAN+rVV10": -0.41, "rev-vdW-DF2": -0.14, "optB88-vdW": -0.37}]}]}